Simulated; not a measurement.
{"material": "P6₃mc MgTe(11-20) on F-43m AlSb(110)", "family": "junctions of semiconductors and insulators", "design": {"substrate": "AlSb", "film": "MgTe", "fit": 1}, "method": "One abrupt interface between two stoichiometric slabs in vacuum, at 0 K, with the film strained to the substrate. Indices are on the axes of each space group's standard setting. Each crystal was relaxed beforehand in r²SCAN+rVV10 in VASP. The learned potential PET-MAD ranked its faces and endings, and with D3 chose the arrangement, and but for magnetic metals and some other magnets set the film's thinning and inner displacements and each slab's far face, which DFT holds as they are. r²SCAN+rVV10 in our DFT code (PAW, 480 eV, dipole correction) relaxed up to 6 Å on each side of the interface, and the same atoms of each slab alone, for up to three pairs of endings. The values are those of the pair with the highest work of separation less the cost of its two cuts, which is the potential's less what the bare slabs gain in DFT. Band edges are those of the unstrained bulk crystals in HSE06, plus any spin–orbit shift from r²SCAN in VASP, lined up by the atoms' potentials in each slab's middle, and followed to the interface along any field there.", "check_against_measurements": {"summary": "The valence offsets were compared with published measurements on 103 pairs, whatever face was measured, and the conduction offsets on 40, many of them derived from measured gaps. They were 0.91 and 0.93 eV off (root mean square). Half of the valence offsets were within 0.38 eV, but 19 missed by over 1 eV, and the worst by 3.9 eV. Sorted afterwards, those with a face that is said to be made neutral by a partly filled plane, or with a warning of a field, did no better than predicting no change, and those with a gap of over 6 eV were about 1.2 eV off. The work and the dipole are unchecked. About a fifth of the library was added after this comparison: most of its magnets, ordered alloys and semimetals, every crystal of over 24 atoms, and those with Pr, Nd or a noble gas.", "properties": {"valence offset": {"bar": "missed, with a mean error in a change of 0.92 eV, against a bar of 0.35 and 1.76 for predicting no change", "least_change_taken_as_resolved": "0.95 eV"}, "conduction offset": {"bar": "missed, with a mean error in a change of 0.70 eV, against a bar of 0.35 and 1.42 for predicting no change", "least_change_taken_as_resolved": "0.95 eV"}}}, "known_limit": "Our DFT code often warns that a k-mesh, which is shifted off Γ, lacks the crystal's symmetry. For 107 bulk crystals with that warning, the HSE06 gaps were within 0.1 eV of VASP's. Its effect on the slabs is untested.", "warnings": ["Nothing tests how far the two crystals would react in time, or whether this interface could be grown. Other faces, endings or oxygen contents can give very different values."], "caution": "Some of these results are doubtful; see the notes after them.", "substrate": {"formula": "AlSb", "space_group": "F-43m", "lattice_lengths_A": [6.165, 6.165, 6.165], "face": "(110)", "cells_in_the_ending": 1, "outer_planes_before_relaxing": "AlSb, AlSb at 2.2 Å", "on_the_relaxed_bare_face": "each element's outermost atom lies at a depth of 0.0 Å for Sb and 0.8 Å for Al", "hse06_gap_eV": 1.55, "r2scan_rvv10_gap_without_spin_orbit_coupling_eV": 1.45, "spin_orbit_coupling_included": true, "bare_ionisation_energy_eV": 5.07, "bare_electron_affinity_eV": 3.51}, "film": {"formula": "MgTe", "space_group": "P6_3mc", "lattice_lengths_A": [4.554, 4.554, 7.436], "face": "(11-20)", "cells_in_the_ending": 1, "outer_planes_before_relaxing": "Mg₂Te₂, Mg₂Te₂ at 2.3 Å", "on_the_relaxed_bare_face": "each element's outermost atom lies at a depth of 0.0 Å for Te and 0.7 Å for Mg", "note": "The lattice lengths are the unstrained crystal's, and the bare levels the strained film's.", "hse06_gap_eV": 3.11, "r2scan_rvv10_gap_without_spin_orbit_coupling_eV": 3.15, "spin_orbit_coupling_included": true, "bare_ionisation_energy_eV": 6.05, "bare_electron_affinity_eV": 2.94}, "fit": "3 cells of MgTe(11-20) on 6 of AlSb(110), with [1-100] along [1-1-2], in 161.3 Å² and 228 atoms; the film is strained by −4.3% and −4.3% in the plane and +4.8% along its normal", "values": {"valence_offset_eV": -1.24, "conduction_offset_eV": 0.32, "work_of_separation_J_per_m2": 0.5, "shortest_distance_across_A": 2.64, "interface_dipole_eV": -0.26, "alignment": "straddling (type I), with the lower conduction edge in AlSb and the higher valence edge in AlSb"}, "standard_errors": {}, "definitions": {"valence_offset_eV": "The film's valence edge less the substrate's.", "conduction_offset_eV": "The film's conduction edge less the substrate's.", "work_of_separation_J_per_m2": "The energy to part the interface into two relaxed slabs, with the film still strained.", "shortest_distance_across_A": "The shortest distance between an atom of the substrate and one of the film.", "interface_dipole_eV": "How far joining raises the film's levels against the substrate's, from where a common vacuum level puts them."}, "search": ["the learned potential PET-MAD, with D3's dispersion, relaxed 32 placings, and has a work of separation of 0.50 J/m² for this one", "AlSb ends, before relaxing and in one cell of its face, in AlSb, AlSb at 2.2 Å", "MgTe ends, before relaxing and in one cell of its face, in Mg₂Te₂, Mg₂Te₂ at 2.3 Å"], "other_endings": [], "bonding": "shortest distance across 2.64 Å (Mg–Al, the film's atom first); contacts within 1.17 times their covalent radii and 0.7 Å of both atoms' shortest: Mg–Al 0.6 per nm² at 2.64 Å, Te–Al 3.1 per nm² at 2.68–2.83 Å, Mg–Sb 3.1 per nm² at 2.75–2.88 Å, Te–Sb 0.6 per nm² at 2.84 Å", "structure": {"cell_A": [[4.359, 6.165, 0.0], [-17.438, 12.33, 0.0], [0.0, 0.0, 56.0]], "symbols": "Al Sb Al Sb Al Sb Al Sb Al Sb Al Sb Al Sb Al Sb Al Sb Al Sb Al Sb Al Sb Al Sb Al Sb Al Sb Al Sb Al Sb Al Sb Al Sb Al Sb Al Sb Al Sb Al Sb Al Sb Al Sb Al Sb Al Sb Al Sb Al Sb Al Sb Al Sb Al Sb Al Sb Al Sb Al Sb Al Sb Al Sb Al Sb Al Sb Al Sb Al Sb Al Sb Al Sb Al Sb Al Sb Al Sb Al Sb Al Sb Al Sb Al Sb Al Sb Al Sb Al Sb Al Sb Al Sb Al Sb Al Sb Al Sb Al Sb Al Sb Al Sb Al Sb Al Sb Al Sb Al Sb Al Sb Mg Mg Te Te Mg Mg Te Te Mg Mg Te Te Mg Mg Te Te Mg Mg Te Te Mg Mg Te Te Mg Mg Te Te Mg Mg Te Te Mg Mg Te Te Mg Mg Te Te Mg Mg Te Te Mg Mg Te Te Mg Mg Te Te Mg Mg Te Te Mg Mg Te Te Mg Mg Te Te Mg Mg Te Te Mg Mg Te Te Mg Mg Te Te Mg Mg Te Te Mg Mg Te Te Mg Mg Te Te Mg Mg Te Te Mg Mg Te Te", "substrate_atoms": 132, "positions_from_the_learned_potential_A": [[-13.08, 12.82, 8.19], [-10.9, 14.06, 7.38], [-10.9, 15.39, 9.7], [-13.08, 16.94, 9.84], [-13.08, 12.35, 12.0], [-10.9, 13.9, 11.96], [-10.9, 15.41, 14.16], [-13.08, 16.95, 14.16], [-13.08, 12.33, 16.34], [-10.9, 13.87, 16.34], [-10.9, 15.41, 18.52], [-13.08, 16.95, 18.52], [-13.08, 12.33, 20.7], [-10.9, 13.87, 20.7], [-10.9, 15.41, 22.88], [-13.08, 16.95, 22.88], [-13.1, 12.32, 25.04], [-10.9, 13.84, 25.01], [-10.92, 15.33, 27.21], [-13.16, 16.77, 27.13], [-13.1, 12.3, 29.37], [-10.97, 13.9, 29.43], [-8.73, 6.65, 8.19], [-6.54, 7.9, 7.38], [-6.54, 9.22, 9.7], [-8.72, 10.77, 9.84], [-8.72, 6.19, 12.0], [-6.54, 7.74, 11.96], [-6.54, 9.25, 14.16], [-8.72, 10.79, 14.16], [-8.72, 6.17, 16.34], [-6.54, 7.71, 16.34], [-6.54, 9.25, 18.52], [-8.72, 10.79, 18.52], [-8.72, 6.17, 20.7], [-6.54, 7.71, 20.7], [-6.54, 9.25, 22.88], [-8.72, 10.79, 22.88], [-8.61, 6.22, 25.06], [-6.46, 7.82, 25.1], [-6.39, 9.53, 27.18], [-8.63, 10.96, 27.22], [-8.48, 6.78, 29.4], [-6.28, 8.24, 29.44], [-8.73, 12.82, 8.19], [-10.9, 7.9, 7.38], [-10.9, 9.22, 9.7], [-13.08, 10.77, 9.84], [-8.72, 12.35, 12.0], [-10.9, 7.74, 11.96], [-10.9, 9.25, 14.16], [-13.08, 10.79, 14.16], [-8.72, 12.33, 16.34], [-10.9, 7.71, 16.34], [-10.9, 9.25, 18.52], [-13.08, 10.79, 18.52], [-8.72, 12.33, 20.7], [-10.9, 7.71, 20.7], [-10.9, 9.25, 22.88], [-13.08, 10.79, 22.88], [-8.66, 12.41, 25.0], [-10.81, 7.74, 25.02], [-10.81, 9.46, 27.05], [-13.12, 10.76, 27.2], [-8.61, 12.7, 29.26], [-10.77, 8.05, 29.22], [-4.37, 6.65, 8.19], [-2.18, 7.9, 7.38], [-2.18, 9.22, 9.7], [-4.36, 10.77, 9.84], [-4.36, 6.19, 12.0], [-2.18, 7.74, 11.96], [-2.18, 9.25, 14.16], [-4.36, 10.79, 14.16], [-4.36, 6.17, 16.34], [-2.18, 7.71, 16.34], [-2.18, 9.25, 18.52], [-4.36, 10.79, 18.52], [-4.36, 6.17, 20.7], [-2.18, 7.71, 20.7], [-2.18, 9.25, 22.88], [-4.36, 10.79, 22.88], [-4.36, 6.17, 25.06], [-2.19, 7.73, 25.12], [-2.14, 9.35, 27.26], [-4.2, 11.05, 27.38], [-4.53, 6.18, 29.56], [-2.21, 7.45, 29.23], [-0.01, 0.49, 8.19], [-15.26, 14.06, 7.38], [-15.26, 15.39, 9.7], [0.0, 4.61, 9.84], [-0.0, 0.02, 12.0], [-15.26, 13.9, 11.96], [-15.26, 15.41, 14.16], [0.0, 4.62, 14.16], [0.0, 0.0, 16.34], [-15.26, 13.87, 16.34], [-15.26, 15.41, 18.52], [0.0, 4.62, 18.52], [-17.44, 12.33, 20.7], [-15.26, 13.87, 20.7], [2.18, 3.08, 22.88], [0.0, 4.62, 22.88], [4.29, 6.13, 25.05], [-15.31, 13.79, 25.0], [-15.33, 15.23, 27.22], [-0.18, 4.24, 27.12], [-13.16, 18.35, 29.21], [-15.32, 13.75, 29.41], [-0.01, 6.65, 8.19], [-2.18, 1.73, 7.38], [-2.18, 3.06, 9.7], [-4.36, 4.61, 9.84], [-0.0, 6.19, 12.0], [-2.18, 1.57, 11.96], [-2.18, 3.08, 14.16], [-4.36, 4.62, 14.16], [0.0, 6.17, 16.34], [-2.18, 1.54, 16.34], [-2.18, 3.08, 18.52], [-4.36, 4.62, 18.52], [0.0, 6.17, 20.7], [-2.18, 1.54, 20.7], [-2.18, 3.08, 22.88], [-4.36, 4.62, 22.88], [-0.1, 6.06, 25.1], [2.07, 7.6, 25.02], [-2.43, 2.81, 27.27], [-4.33, 4.69, 27.29], [-0.23, 5.64, 29.3], [1.9, 7.21, 29.31], [2.11, 3.89, 47.92], [-13.35, 12.85, 47.91], [-11.11, 14.16, 48.62], [-15.82, 13.66, 48.62], [0.56, 0.95, 46.1], [-11.1, 15.29, 46.1], [-13.28, 10.85, 46.01], [-13.43, 16.82, 46.01], [2.67, 4.07, 43.64], [-13.34, 12.26, 43.64], [-11.15, 13.93, 43.64], [-15.62, 13.78, 43.64], [0.49, 0.98, 41.25], [-11.16, 15.34, 41.25], [-13.33, 10.84, 41.25], [-13.44, 16.87, 41.25], [2.67, 4.07, 38.86], [-13.34, 12.26, 38.86], [-11.15, 13.93, 38.86], [-15.62, 13.78, 38.86], [0.53, 1.13, 36.47], [-11.12, 15.41, 36.51], [-13.28, 10.91, 36.43], [-13.35, 17.01, 36.53], [2.85, 4.39, 34.07], [-13.29, 12.39, 34.04], [-11.11, 14.06, 34.08], [-15.45, 14.1, 34.2], [0.73, 1.65, 31.78], [-11.06, 15.54, 31.68], [-13.08, 10.88, 31.68], [-13.17, 17.34, 31.72], [-9.51, 12.11, 47.92], [-7.54, 8.74, 47.91], [-5.3, 10.05, 48.62], [-10.01, 9.55, 48.62], [-11.07, 9.17, 46.1], [-5.29, 11.18, 46.1], [-7.47, 6.74, 46.01], [-7.62, 12.71, 46.01], [-8.96, 12.29, 43.64], [-7.53, 8.15, 43.64], [-5.34, 9.82, 43.64], [-9.8, 9.67, 43.64], [-11.14, 9.2, 41.25], [-5.35, 11.23, 41.25], [-7.52, 6.73, 41.25], [-7.62, 12.76, 41.25], [-8.96, 12.29, 38.86], [-7.53, 8.15, 38.86], [-5.34, 9.82, 38.86], [-9.8, 9.67, 38.86], [-11.27, 9.03, 36.59], [-5.5, 11.01, 36.39], [-7.67, 6.5, 36.57], [-7.76, 12.57, 36.4], [-9.34, 11.96, 34.18], [-7.85, 7.64, 34.09], [-5.62, 9.28, 34.18], [-10.04, 9.29, 34.14], [-11.4, 8.6, 31.83], [-5.94, 10.15, 31.56], [-8.2, 5.83, 31.89], [-8.0, 12.02, 31.78], [-3.7, 8.0, 47.92], [-1.73, 4.63, 47.91], [0.52, 5.94, 48.62], [-4.19, 5.44, 48.62], [-5.26, 5.06, 46.1], [0.53, 7.07, 46.1], [-1.66, 2.63, 46.01], [-1.8, 8.6, 46.01], [-3.15, 8.18, 43.64], [-1.71, 4.04, 43.64], [0.47, 5.71, 43.64], [-3.99, 5.56, 43.64], [-5.33, 5.09, 41.25], [0.47, 7.12, 41.25], [-1.71, 2.62, 41.25], [-1.81, 8.65, 41.25], [-3.15, 8.18, 38.86], [-1.71, 4.04, 38.86], [0.47, 5.71, 38.86], [-3.99, 5.56, 38.86], [-5.37, 5.0, 36.53], [0.68, 7.37, 36.61], [-1.52, 2.95, 36.37], [-1.83, 8.53, 36.44], [-3.24, 7.93, 34.11], [-1.26, 4.68, 34.1], [0.94, 6.36, 34.07], [-3.99, 5.29, 34.14], [-5.5, 5.06, 31.76], [1.22, 8.16, 31.81], [-0.97, 3.91, 31.45], [-1.6, 8.46, 31.81]], "relaxed_positions_A": [[-13.08, 12.82, 8.19], [-10.9, 14.06, 7.38], [-10.9, 15.39, 9.7], [-13.08, 16.94, 9.84], [-13.08, 12.35, 12.0], [-10.9, 13.9, 11.96], [-10.9, 15.41, 14.16], [-13.08, 16.95, 14.16], [-13.08, 12.33, 16.34], [-10.9, 13.87, 16.34], [-10.9, 15.41, 18.52], [-13.08, 16.95, 18.52], [-13.08, 12.33, 20.7], [-10.9, 13.87, 20.7], [-10.9, 15.41, 22.88], [-13.08, 16.95, 22.88], [-13.1, 12.32, 25.04], [-10.9, 13.85, 25.02], [-10.91, 15.34, 27.21], [-13.15, 16.78, 27.14], [-13.1, 12.3, 29.37], [-10.96, 13.9, 29.43], [-8.73, 6.65, 8.19], [-6.54, 7.9, 7.38], [-6.54, 9.22, 9.7], [-8.72, 10.77, 9.84], [-8.72, 6.19, 12.0], [-6.54, 7.74, 11.96], [-6.54, 9.25, 14.16], [-8.72, 10.79, 14.16], [-8.72, 6.17, 16.34], [-6.54, 7.71, 16.34], [-6.54, 9.25, 18.52], [-8.72, 10.79, 18.52], [-8.72, 6.17, 20.7], [-6.54, 7.71, 20.7], [-6.54, 9.25, 22.88], [-8.72, 10.79, 22.88], [-8.61, 6.23, 25.06], [-6.46, 7.82, 25.1], [-6.39, 9.52, 27.19], [-8.63, 10.96, 27.21], [-8.47, 6.76, 29.4], [-6.28, 8.24, 29.44], [-8.73, 12.82, 8.19], [-10.9, 7.9, 7.38], [-10.9, 9.22, 9.7], [-13.08, 10.77, 9.84], [-8.72, 12.35, 12.0], [-10.9, 7.74, 11.96], [-10.9, 9.25, 14.16], [-13.08, 10.79, 14.16], [-8.72, 12.33, 16.34], [-10.9, 7.71, 16.34], [-10.9, 9.25, 18.52], [-13.08, 10.79, 18.52], [-8.72, 12.33, 20.7], [-10.9, 7.71, 20.7], [-10.9, 9.25, 22.88], [-13.08, 10.79, 22.88], [-8.67, 12.41, 25.0], [-10.82, 7.74, 25.03], [-10.81, 9.44, 27.07], [-13.11, 10.77, 27.2], [-8.6, 12.68, 29.26], [-10.77, 8.05, 29.25], [-4.37, 6.65, 8.19], [-2.18, 7.9, 7.38], [-2.18, 9.22, 9.7], [-4.36, 10.77, 9.84], [-4.36, 6.19, 12.0], [-2.18, 7.74, 11.96], [-2.18, 9.25, 14.16], [-4.36, 10.79, 14.16], [-4.36, 6.17, 16.34], [-2.18, 7.71, 16.34], [-2.18, 9.25, 18.52], [-4.36, 10.79, 18.52], [-4.36, 6.17, 20.7], [-2.18, 7.71, 20.7], [-2.18, 9.25, 22.88], [-4.36, 10.79, 22.88], [-4.36, 6.17, 25.07], [-2.19, 7.73, 25.11], [-2.15, 9.35, 27.27], [-4.2, 11.05, 27.38], [-4.54, 6.16, 29.57], [-2.22, 7.44, 29.22], [-0.01, 0.49, 8.19], [-15.26, 14.06, 7.38], [-15.26, 15.39, 9.7], [0.0, 4.61, 9.84], [-0.0, 0.02, 12.0], [-15.26, 13.9, 11.96], [-15.26, 15.41, 14.16], [0.0, 4.62, 14.16], [0.0, 0.0, 16.34], [-15.26, 13.87, 16.34], [-15.26, 15.41, 18.52], [0.0, 4.62, 18.52], [-17.44, 12.33, 20.7], [-15.26, 13.87, 20.7], [2.18, 3.08, 22.88], [0.0, 4.62, 22.88], [4.29, 6.12, 25.06], [-15.3, 13.8, 25.0], [-15.32, 15.24, 27.22], [-0.17, 4.26, 27.12], [-13.17, 18.36, 29.22], [-15.33, 13.76, 29.41], [-0.01, 6.65, 8.19], [-2.18, 1.73, 7.38], [-2.18, 3.06, 9.7], [-4.36, 4.61, 9.84], [-0.0, 6.19, 12.0], [-2.18, 1.57, 11.96], [-2.18, 3.08, 14.16], [-4.36, 4.62, 14.16], [0.0, 6.17, 16.34], [-2.18, 1.54, 16.34], [-2.18, 3.08, 18.52], [-4.36, 4.62, 18.52], [0.0, 6.17, 20.7], [-2.18, 1.54, 20.7], [-2.18, 3.08, 22.88], [-4.36, 4.62, 22.88], [-0.09, 6.07, 25.1], [2.07, 7.61, 25.02], [-2.42, 2.82, 27.27], [-4.33, 4.68, 27.29], [-0.22, 5.65, 29.31], [1.9, 7.24, 29.34], [2.12, 3.89, 47.95], [-13.35, 12.85, 47.94], [-11.1, 14.16, 48.65], [-15.81, 13.67, 48.65], [0.56, 0.95, 46.13], [-11.09, 15.29, 46.13], [-13.28, 10.86, 46.04], [-13.43, 16.82, 46.04], [2.67, 4.07, 43.67], [-13.33, 12.26, 43.67], [-11.15, 13.93, 43.67], [-15.61, 13.78, 43.67], [0.49, 0.99, 41.28], [-11.15, 15.35, 41.28], [-13.33, 10.85, 41.28], [-13.43, 16.87, 41.28], [2.67, 4.07, 38.89], [-13.33, 12.26, 38.89], [-11.15, 13.93, 38.89], [-15.61, 13.78, 38.89], [0.53, 1.13, 36.49], [-11.11, 15.41, 36.53], [-13.27, 10.92, 36.45], [-13.36, 17.0, 36.55], [2.85, 4.39, 34.08], [-13.28, 12.4, 34.05], [-11.1, 14.09, 34.08], [-15.46, 14.1, 34.21], [0.73, 1.67, 31.78], [-11.05, 15.56, 31.67], [-13.07, 10.9, 31.68], [-13.17, 17.34, 31.73], [-9.51, 12.11, 47.95], [-7.54, 8.74, 47.94], [-5.29, 10.05, 48.65], [-10.0, 9.56, 48.65], [-11.07, 9.17, 46.13], [-5.28, 11.18, 46.13], [-7.47, 6.75, 46.04], [-7.61, 12.71, 46.04], [-8.95, 12.29, 43.67], [-7.52, 8.15, 43.67], [-5.34, 9.82, 43.67], [-9.8, 9.67, 43.67], [-11.13, 9.21, 41.28], [-5.34, 11.24, 41.28], [-7.52, 6.74, 41.28], [-7.62, 12.76, 41.28], [-8.95, 12.29, 38.89], [-7.52, 8.15, 38.89], [-5.34, 9.82, 38.89], [-9.8, 9.67, 38.89], [-11.27, 9.02, 36.61], [-5.5, 11.0, 36.4], [-7.67, 6.51, 36.6], [-7.78, 12.56, 36.43], [-9.35, 11.96, 34.19], [-7.86, 7.63, 34.09], [-5.64, 9.28, 34.2], [-10.05, 9.29, 34.16], [-11.42, 8.59, 31.86], [-5.95, 10.15, 31.57], [-8.2, 5.83, 31.9], [-8.03, 12.0, 31.79], [-3.7, 8.0, 47.95], [-1.72, 4.63, 47.94], [0.52, 5.94, 48.65], [-4.19, 5.45, 48.65], [-5.25, 5.06, 46.13], [0.53, 7.07, 46.13], [-1.66, 2.64, 46.04], [-1.8, 8.6, 46.04], [-3.14, 8.18, 43.67], [-1.71, 4.04, 43.67], [0.48, 5.71, 43.67], [-3.99, 5.56, 43.67], [-5.32, 5.1, 41.28], [0.47, 7.13, 41.28], [-1.7, 2.63, 41.28], [-1.81, 8.65, 41.28], [-3.14, 8.18, 38.89], [-1.71, 4.04, 38.89], [0.48, 5.71, 38.89], [-3.99, 5.56, 38.89], [-5.37, 4.99, 36.55], [0.7, 7.38, 36.63], [-1.5, 2.97, 36.39], [-1.83, 8.51, 36.46], [-3.25, 7.92, 34.1], [-1.26, 4.71, 34.11], [0.96, 6.39, 34.08], [-4.0, 5.27, 34.15], [-5.49, 5.04, 31.76], [1.21, 8.22, 31.83], [-0.94, 3.94, 31.45], [-1.61, 8.43, 31.81]], "largest_force_eV_per_A": 0.027}, "notes_on_the_results": {"warnings": ["The joined cell has rearranged, moving an atom of Te in MgTe by 1.5 Å, and another search could end elsewhere."]}, "run_times": ["structure search with the learned potential PET-MAD and D3 (228 atoms): 394 s on 16 vCPUs (AMD EPYC).", "r²SCAN+rVV10 potentials and edges of a bulk crystal in our DFT code, 2 runs (2 to 4 atoms): 8 to 13 s each on 16 vCPUs (AMD EPYC).", "HSE06 band edges of a bulk crystal in our DFT code, 2 runs (2 to 4 atoms): 11 to 15 s each on 16 vCPUs (AMD EPYC).", "r²SCAN+rVV10 relaxation of a slab in our DFT code, 3 runs (96 to 228 atoms): 120 to 1,136 s each on 16 vCPUs (Intel Xeon).", "r²SCAN+rVV10 single point of a slab in our DFT code (228 atoms): 326 s on 60 vCPUs (Intel Xeon).", "r²SCAN+rVV10 single point of a slab in our DFT code, 2 runs (96 to 132 atoms): 133 to 193 s each on 16 vCPUs (Intel Xeon).", "r²SCAN+rVV10 single point of a slab in our DFT code, with no result as it stopped with an error, 2 runs: 548 to 604 s each on 16 vCPUs (Intel Xeon)."]}